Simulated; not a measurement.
{"series": "The 180° wall on (10-10), the zigzag inversion boundary IDB*, in AlN, on its own relaxed lattice, with a defect at (0.333, 0.667, 0) of the non-polar parent's cell, in a supercell of 432 sites", "what_changes": "the defect", "about": "These values are gathered from the members' own records, and the series may have further members that aren't given here. A pair of members is compared in the methods that have both. The methods disagree on it if two put it in opposite orders, each by more than any stated margin, and it's otherwise too close to tell if one is within that margin. Signs are counted likewise. A percentage is null where the mean size is within the margin. Agreement between methods doesn't show that they're right.", "quantities": [{"quantity": "the defect's binding energy to the wall, in eV", "methods_and_checks": ["Plane-wave PAW DFT at 0 K in the DFT code. The structures are r²SCAN+rVV10's, and the other methods are single points on those, scaled to their own lattices. No measured binding energy was found. In cells of 1.5 to 2.25 times the area, those of 54 cases in wurtzites changed on average by 7% of their mean size (one more took another form), three in PbTiO₃ by 27% and nine in HfO₂ by 23%."], "members": [{"member": "B in place of Al, neutral", "r²SCAN+rVV10": 0.166, "r²SCAN": 0.171, "PBEsol": 0.148, "LDA": 0.146, "HSE06": 0.169}, {"member": "Be in place of Al, with a charge of −1", "r²SCAN+rVV10": 0.16, "r²SCAN": 0.161, "PBEsol": 0.145, "LDA": 0.149, "HSE06": 0.158}, {"member": "Ca in place of Al, with a charge of −1", "r²SCAN+rVV10": 0.146, "r²SCAN": 0.136, "PBEsol": 0.156, "LDA": 0.164, "HSE06": 0.148}, {"member": "Ga in place of Al, neutral", "r²SCAN+rVV10": 0.001, "r²SCAN": 0.001, "PBEsol": 0.001, "LDA": 0.001, "HSE06": 0.001}, {"member": "Gd in place of Al, neutral", "r²SCAN+rVV10": 0.044, "r²SCAN": 0.045, "PBEsol": 0.055, "LDA": 0.055, "HSE06": 0.048}, {"member": "Ge in place of Al, with a charge of +1", "r²SCAN+rVV10": 0.017, "r²SCAN": 0.017, "PBEsol": 0.017, "LDA": 0.017, "HSE06": 0.02}, {"member": "Hf in place of Al, with a charge of +1", "r²SCAN+rVV10": 0.018, "r²SCAN": 0.019, "PBEsol": 0.031, "LDA": 0.029, "HSE06": 0.026}, {"member": "In in place of Al, neutral", "r²SCAN+rVV10": 0.01, "r²SCAN": 0.011, "PBEsol": 0.006, "LDA": 0.005, "HSE06": 0.009}, {"member": "La in place of Al, neutral", "note": "The lowest place is at an end of the range, so a deeper one may lie beyond it.", "r²SCAN+rVV10": 0.071, "r²SCAN": 0.072, "PBEsol": 0.057, "LDA": 0.061, "HSE06": 0.064}, {"member": "Li in place of Al, with a charge of −2", "r²SCAN+rVV10": 0.266, "r²SCAN": 0.259, "PBEsol": 0.26, "LDA": 0.27, "HSE06": 0.267}, {"member": "Lu in place of Al, neutral", "r²SCAN+rVV10": 0.046, "r²SCAN": 0.039, "PBEsol": 0.058, "LDA": 0.06, "HSE06": 0.064}, {"member": "Mg in place of Al, with a charge of −1", "r²SCAN+rVV10": 0.083, "r²SCAN": 0.079, "PBEsol": 0.086, "LDA": 0.09, "HSE06": 0.083}, {"member": "Sc in place of Al, neutral", "r²SCAN+rVV10": 0.087, "r²SCAN": 0.08, "PBEsol": 0.095, "LDA": 0.101, "HSE06": 0.09}, {"member": "Si in place of Al, with a charge of +1", "r²SCAN+rVV10": 0.097, "r²SCAN": 0.096, "PBEsol": 0.093, "LDA": 0.095, "HSE06": 0.097}, {"member": "Ta in place of Al, with a charge of +2", "r²SCAN+rVV10": 0.107, "r²SCAN": 0.106, "PBEsol": 0.115, "LDA": 0.114, "HSE06": 0.114}, {"member": "Ti in place of Al, with a charge of +1", "r²SCAN+rVV10": 0.061, "r²SCAN": 0.061, "PBEsol": 0.072, "LDA": 0.07, "HSE06": 0.07}, {"member": "Y in place of Al, neutral", "r²SCAN+rVV10": 0.084, "r²SCAN": 0.076, "PBEsol": 0.1, "LDA": 0.105, "HSE06": 0.096}, {"member": "Yb in place of Al, neutral", "r²SCAN+rVV10": 0.059, "r²SCAN": 0.051, "PBEsol": 0.071, "LDA": 0.074, "HSE06": 0.071}, {"member": "Zn in place of Al, with a charge of −1", "r²SCAN+rVV10": 0.049, "r²SCAN": 0.047, "PBEsol": 0.053, "LDA": 0.05, "HSE06": 0.053}, {"member": "Zr in place of Al, with a charge of +1", "r²SCAN+rVV10": 0.037, "r²SCAN": 0.03, "PBEsol": 0.051, "LDA": 0.057, "HSE06": 0.048}, {"member": "a vacancy of Al, with a charge of −3", "r²SCAN+rVV10": 0.714, "r²SCAN": 0.694, "PBEsol": 0.686, "LDA": 0.708, "HSE06": 0.699}], "agreement": {"margin": 0.02, "all methods": {"on_each_member's_sign": {"agree": 17, "disagree": 0, "too_close_to_tell": 4}, "on_each_pair's_order": {"agree": 158, "disagree": 0, "too_close_to_tell": 52}}, "r²SCAN against r²SCAN+rVV10": {"on_each_member's_sign": {"agree": 17, "disagree": 0, "too_close_to_tell": 4}, "on_each_pair's_order": {"agree": 168, "disagree": 0, "too_close_to_tell": 42}, "mean_difference": -0.00343, "mean_absolute_difference_as_percent_of_the_mean_size": 4.0, "mean_absolute_difference_in_changes_between_members_as_percent_of_their_mean_size": 4.9}, "PBEsol against r²SCAN+rVV10": {"on_each_member's_sign": {"agree": 17, "disagree": 0, "too_close_to_tell": 4}, "on_each_pair's_order": {"agree": 165, "disagree": 0, "too_close_to_tell": 45}, "mean_difference": 0.00157, "mean_absolute_difference_as_percent_of_the_mean_size": 9.1, "mean_absolute_difference_in_changes_between_members_as_percent_of_their_mean_size": 11.0}, "LDA against r²SCAN+rVV10": {"on_each_member's_sign": {"agree": 17, "disagree": 0, "too_close_to_tell": 4}, "on_each_pair's_order": {"agree": 164, "disagree": 0, "too_close_to_tell": 46}, "mean_difference": 0.00467, "mean_absolute_difference_as_percent_of_the_mean_size": 8.9, "mean_absolute_difference_in_changes_between_members_as_percent_of_their_mean_size": 10.4}, "HSE06 against r²SCAN+rVV10": {"on_each_member's_sign": {"agree": 17, "disagree": 0, "too_close_to_tell": 4}, "on_each_pair's_order": {"agree": 163, "disagree": 0, "too_close_to_tell": 47}, "mean_difference": 0.00343, "mean_absolute_difference_as_percent_of_the_mean_size": 5.3, "mean_absolute_difference_in_changes_between_members_as_percent_of_their_mean_size": 6.4}}}, {"quantity": "the barrier of the step through the defect, as the mean of its two directions, less the clean wall's, in eV", "methods_and_checks": ["Plane-wave PAW DFT at 0 K in the DFT code. The structures are r²SCAN+rVV10's, and the other methods are single points on those, scaled to their own lattices. These barriers are for a periodic cell, and none has been checked against a measurement. In AlN eight defects' effects on one changed by 100% of their mean size, on average, in a cell of twice the area. The wall was held flat, so that all the rows of atoms in one plane reverse together. A wall that moves row by row meets lower barriers."], "members": [{"member": "B in place of Al, neutral", "r²SCAN+rVV10": -0.313, "r²SCAN": -0.327, "PBEsol": -0.275, "LDA": -0.275, "HSE06": -0.317}, {"member": "Be in place of Al, with a charge of −1", "r²SCAN+rVV10": -0.495, "r²SCAN": -0.502, "PBEsol": -0.446, "LDA": -0.468, "HSE06": -0.498}, {"member": "Ca in place of Al, with a charge of −1", "r²SCAN+rVV10": -0.007, "r²SCAN": 0.011, "PBEsol": -0.027, "LDA": -0.063, "HSE06": 0.013}, {"member": "Ga in place of Al, neutral", "r²SCAN+rVV10": 0.049, "r²SCAN": 0.05, "PBEsol": 0.043, "LDA": 0.045, "HSE06": 0.05}, {"member": "Gd in place of Al, neutral", "r²SCAN+rVV10": 0.029, "r²SCAN": 0.03, "PBEsol": -0.001, "LDA": -0.006, "HSE06": 0.021}, {"member": "Ge in place of Al, with a charge of +1", "r²SCAN+rVV10": 0.081, "r²SCAN": 0.081, "PBEsol": 0.074, "LDA": 0.075, "HSE06": 0.087}, {"member": "Hf in place of Al, with a charge of +1", "r²SCAN+rVV10": -0.478, "r²SCAN": -0.481, "PBEsol": -0.459, "LDA": -0.472, "HSE06": -0.494}, {"member": "In in place of Al, neutral", "r²SCAN+rVV10": 0.152, "r²SCAN": 0.156, "PBEsol": 0.13, "LDA": 0.133, "HSE06": 0.151}, {"member": "La in place of Al, neutral", "note": "The lowest place is at an end of the range, so a deeper one may lie beyond it. Band 2 didn't fully converge, and the largest force at its top is 0.02 eV/Å.", "r²SCAN+rVV10": 0.045, "r²SCAN": 0.041, "PBEsol": 0.008, "LDA": 0.003, "HSE06": 0.026}, {"member": "Li in place of Al, with a charge of −2", "r²SCAN+rVV10": -1.071, "r²SCAN": -1.071, "PBEsol": -0.978, "LDA": -1.042, "HSE06": -1.069}, {"member": "Lu in place of Al, neutral", "r²SCAN+rVV10": 0.017, "r²SCAN": 0.022, "PBEsol": -0.008, "LDA": -0.013, "HSE06": 0.018}, {"member": "Mg in place of Al, with a charge of −1", "r²SCAN+rVV10": -0.256, "r²SCAN": -0.249, "PBEsol": -0.23, "LDA": -0.258, "HSE06": -0.249}, {"member": "Sc in place of Al, neutral", "r²SCAN+rVV10": -0.055, "r²SCAN": -0.048, "PBEsol": -0.071, "LDA": -0.084, "HSE06": -0.052}, {"member": "Si in place of Al, with a charge of +1", "r²SCAN+rVV10": 0.122, "r²SCAN": 0.118, "PBEsol": 0.123, "LDA": 0.118, "HSE06": 0.123}, {"member": "Ta in place of Al, with a charge of +2", "r²SCAN+rVV10": -0.781, "r²SCAN": -0.777, "PBEsol": -0.749, "LDA": -0.782, "HSE06": -0.806}, {"member": "Ti in place of Al, with a charge of +1", "r²SCAN+rVV10": -0.454, "r²SCAN": -0.45, "PBEsol": -0.422, "LDA": -0.448, "HSE06": -0.453}, {"member": "Y in place of Al, neutral", "r²SCAN+rVV10": 0.021, "r²SCAN": 0.023, "PBEsol": -0.01, "LDA": -0.013, "HSE06": 0.009}, {"member": "Yb in place of Al, neutral", "r²SCAN+rVV10": 0.022, "r²SCAN": 0.027, "PBEsol": -0.002, "LDA": -0.007, "HSE06": 0.02}, {"member": "Zn in place of Al, with a charge of −1", "r²SCAN+rVV10": -0.274, "r²SCAN": -0.266, "PBEsol": -0.26, "LDA": -0.278, "HSE06": -0.251}, {"member": "Zr in place of Al, with a charge of +1", "r²SCAN+rVV10": -0.53, "r²SCAN": -0.533, "PBEsol": -0.511, "LDA": -0.523, "HSE06": -0.55}, {"member": "a vacancy of Al, with a charge of −3", "r²SCAN+rVV10": -1.426, "r²SCAN": -1.412, "PBEsol": -1.334, "LDA": -1.383, "HSE06": -1.405}], "agreement": {"margin": 0.02, "all methods": {"on_each_member's_sign": {"agree": 15, "disagree": 0, "too_close_to_tell": 6}, "on_each_pair's_order": {"agree": 187, "disagree": 0, "too_close_to_tell": 23}}, "r²SCAN against r²SCAN+rVV10": {"on_each_member's_sign": {"agree": 19, "disagree": 0, "too_close_to_tell": 2}, "on_each_pair's_order": {"agree": 192, "disagree": 0, "too_close_to_tell": 18}, "mean_difference": 0.00214, "mean_absolute_difference_as_percent_of_the_mean_size": 1.7, "mean_absolute_difference_in_changes_between_members_as_percent_of_their_mean_size": 1.8}, "PBEsol against r²SCAN+rVV10": {"on_each_member's_sign": {"agree": 15, "disagree": 0, "too_close_to_tell": 6}, "on_each_pair's_order": {"agree": 192, "disagree": 0, "too_close_to_tell": 18}, "mean_difference": 0.00938, "mean_absolute_difference_as_percent_of_the_mean_size": 9.5, "mean_absolute_difference_in_changes_between_members_as_percent_of_their_mean_size": 9.5}, "LDA against r²SCAN+rVV10": {"on_each_member's_sign": {"agree": 15, "disagree": 0, "too_close_to_tell": 6}, "on_each_pair's_order": {"agree": 192, "disagree": 0, "too_close_to_tell": 18}, "mean_difference": -0.00662, "mean_absolute_difference_as_percent_of_the_mean_size": 6.8, "mean_absolute_difference_in_changes_between_members_as_percent_of_their_mean_size": 6.9}, "HSE06 against r²SCAN+rVV10": {"on_each_member's_sign": {"agree": 17, "disagree": 0, "too_close_to_tell": 4}, "on_each_pair's_order": {"agree": 191, "disagree": 0, "too_close_to_tell": 19}, "mean_difference": -0.00114, "mean_absolute_difference_as_percent_of_the_mean_size": 2.9, "mean_absolute_difference_in_changes_between_members_as_percent_of_their_mean_size": 3.3}}}, {"quantity": "the highest climb to pass the defect, in the harder direction, less the clean wall's barrier, in eV", "methods_and_checks": ["Plane-wave PAW DFT at 0 K in the DFT code. The structures are r²SCAN+rVV10's, and the other methods are single points on those, scaled to their own lattices. These barriers are for a periodic cell, and none has been checked against a measurement. In AlN eight defects' effects on one changed by 100% of their mean size, on average, in a cell of twice the area. The wall was held flat, so that all the rows of atoms in one plane reverse together. A wall that moves row by row meets lower barriers."], "members": [{"member": "B in place of Al, neutral", "r²SCAN+rVV10": 0.166, "r²SCAN": 0.171, "PBEsol": 0.148, "LDA": 0.146, "HSE06": 0.169}, {"member": "Be in place of Al, with a charge of −1", "r²SCAN+rVV10": 0.161, "r²SCAN": 0.161, "PBEsol": 0.145, "LDA": 0.149, "HSE06": 0.158}, {"member": "Ca in place of Al, with a charge of −1", "r²SCAN+rVV10": 0.158, "r²SCAN": 0.17, "PBEsol": 0.156, "LDA": 0.164, "HSE06": 0.174}, {"member": "Ga in place of Al, neutral", "r²SCAN+rVV10": 0.109, "r²SCAN": 0.109, "PBEsol": 0.095, "LDA": 0.1, "HSE06": 0.105}, {"member": "Gd in place of Al, neutral", "r²SCAN+rVV10": 0.114, "r²SCAN": 0.119, "PBEsol": 0.072, "LDA": 0.07, "HSE06": 0.096}, {"member": "Ge in place of Al, with a charge of +1", "r²SCAN+rVV10": 0.151, "r²SCAN": 0.15, "PBEsol": 0.136, "LDA": 0.141, "HSE06": 0.154}, {"member": "Hf in place of Al, with a charge of +1", "r²SCAN+rVV10": 0.018, "r²SCAN": 0.019, "PBEsol": 0.032, "LDA": 0.029, "HSE06": 0.026}, {"member": "In in place of Al, neutral", "r²SCAN+rVV10": 0.284, "r²SCAN": 0.289, "PBEsol": 0.244, "LDA": 0.252, "HSE06": 0.276}, {"member": "La in place of Al, neutral", "note": "The lowest place is at an end of the range, so a deeper one may lie beyond it. Band 2 didn't fully converge, and the largest force at its top is 0.02 eV/Å.", "r²SCAN+rVV10": 0.22, "r²SCAN": 0.217, "PBEsol": 0.13, "LDA": 0.137, "HSE06": 0.173}, {"member": "Li in place of Al, with a charge of −2", "r²SCAN+rVV10": 0.266, "r²SCAN": 0.259, "PBEsol": 0.261, "LDA": 0.27, "HSE06": 0.267}, {"member": "Lu in place of Al, neutral", "r²SCAN+rVV10": 0.081, "r²SCAN": 0.081, "PBEsol": 0.058, "LDA": 0.06, "HSE06": 0.087}, {"member": "Mg in place of Al, with a charge of −1", "r²SCAN+rVV10": 0.084, "r²SCAN": 0.079, "PBEsol": 0.086, "LDA": 0.091, "HSE06": 0.083}, {"member": "Sc in place of Al, neutral", "r²SCAN+rVV10": 0.097, "r²SCAN": 0.09, "PBEsol": 0.096, "LDA": 0.105, "HSE06": 0.09}, {"member": "Si in place of Al, with a charge of +1", "r²SCAN+rVV10": 0.192, "r²SCAN": 0.186, "PBEsol": 0.191, "LDA": 0.19, "HSE06": 0.192}, {"member": "Ta in place of Al, with a charge of +2", "r²SCAN+rVV10": 0.107, "r²SCAN": 0.106, "PBEsol": 0.115, "LDA": 0.114, "HSE06": 0.114}, {"member": "Ti in place of Al, with a charge of +1", "r²SCAN+rVV10": 0.065, "r²SCAN": 0.063, "PBEsol": 0.072, "LDA": 0.071, "HSE06": 0.07}, {"member": "Y in place of Al, neutral", "r²SCAN+rVV10": 0.111, "r²SCAN": 0.109, "PBEsol": 0.1, "LDA": 0.105, "HSE06": 0.1}, {"member": "Yb in place of Al, neutral", "r²SCAN+rVV10": 0.096, "r²SCAN": 0.096, "PBEsol": 0.071, "LDA": 0.074, "HSE06": 0.096}, {"member": "Zn in place of Al, with a charge of −1", "r²SCAN+rVV10": 0.109, "r²SCAN": 0.102, "PBEsol": 0.106, "LDA": 0.105, "HSE06": 0.102}, {"member": "Zr in place of Al, with a charge of +1", "r²SCAN+rVV10": 0.038, "r²SCAN": 0.03, "PBEsol": 0.053, "LDA": 0.058, "HSE06": 0.048}, {"member": "a vacancy of Al, with a charge of −3", "r²SCAN+rVV10": 0.714, "r²SCAN": 0.701, "PBEsol": 0.686, "LDA": 0.709, "HSE06": 0.705}], "agreement": {"margin": 0.02, "all methods": {"on_each_member's_sign": {"agree": 20, "disagree": 0, "too_close_to_tell": 1}, "on_each_pair's_order": {"agree": 151, "disagree": 4, "too_close_to_tell": 55}}, "r²SCAN against r²SCAN+rVV10": {"on_each_member's_sign": {"agree": 20, "disagree": 0, "too_close_to_tell": 1}, "on_each_pair's_order": {"agree": 172, "disagree": 0, "too_close_to_tell": 38}, "mean_difference": -0.00162, "mean_absolute_difference_as_percent_of_the_mean_size": 2.7, "mean_absolute_difference_in_changes_between_members_as_percent_of_their_mean_size": 5.0}, "PBEsol against r²SCAN+rVV10": {"on_each_member's_sign": {"agree": 20, "disagree": 0, "too_close_to_tell": 1}, "on_each_pair's_order": {"agree": 157, "disagree": 2, "too_close_to_tell": 51}, "mean_difference": -0.0137, "mean_absolute_difference_as_percent_of_the_mean_size": 11.4, "mean_absolute_difference_in_changes_between_members_as_percent_of_their_mean_size": 19.6}, "LDA against r²SCAN+rVV10": {"on_each_member's_sign": {"agree": 20, "disagree": 0, "too_close_to_tell": 1}, "on_each_pair's_order": {"agree": 158, "disagree": 3, "too_close_to_tell": 49}, "mean_difference": -0.00957, "mean_absolute_difference_as_percent_of_the_mean_size": 10.1, "mean_absolute_difference_in_changes_between_members_as_percent_of_their_mean_size": 18.7}, "HSE06 against r²SCAN+rVV10": {"on_each_member's_sign": {"agree": 20, "disagree": 0, "too_close_to_tell": 1}, "on_each_pair's_order": {"agree": 160, "disagree": 0, "too_close_to_tell": 50}, "mean_difference": -0.00267, "mean_absolute_difference_as_percent_of_the_mean_size": 5.2, "mean_absolute_difference_in_changes_between_members_as_percent_of_their_mean_size": 10.3}}}]}